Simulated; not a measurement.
{"material": "Fddd TiSi₂(001) on P-3m1 SrMg₂Bi₂(0001)", "family": "metals on semiconductors and insulators", "design": {"substrate": "SrMg2Bi2", "film": "TiSi2", "fit": 1}, "method": "One abrupt interface between two stoichiometric slabs in vacuum, at 0 K, with the film strained to the substrate. Indices are on the axes of each space group's standard setting. Each crystal was relaxed beforehand in r²SCAN+rVV10 in VASP. The learned potential PET-MAD ranked its faces and endings, and with D3 chose the arrangement, and but for magnetic metals and some other magnets set the film's thinning and inner displacements and each slab's far face, which DFT holds as they are. r²SCAN+rVV10 in our DFT code (PAW, 480 eV, dipole correction) relaxed up to 6 Å on each side of the interface, and the same atoms of each slab alone, for up to three pairs of endings. The values are those of the pair with the highest work of separation less the cost of its two cuts, which is the potential's less what the bare slabs gain in DFT. Band edges are those of the unstrained bulk crystals in HSE06, plus any spin–orbit shift, lined up by the atoms' potentials in each slab's middle, and followed to the interface along any field there. The spin–orbit shifts of SrMg₂Bi₂ are HSE06's own, on that build. They're how far the whole zone's edges move, against the mean potential, when the coupling is turned on.", "check_against_measurements": {"summary": "The barriers were compared with published measurements on 249 pairs, whatever face was measured and with a pair's two barriers related by its measured gap, and were 0.45 eV off for electrons and 0.53 for holes (root mean square), with the largest misses on wide gaps. Their differences between two substrates under one metal beat predicting none, though for electrons only narrowly without the gaps of over 5 eV, but those between two metals on one substrate didn't: they were 0.44 eV off against 0.38, though 70% of those measured at 0.2 eV or more had the right sign. The works were compared with those of 62 pairs, mostly from liquid drops on ceramics or glass and then raised by 28% (the median by which the solid metals' calculated surface energies exceed their liquids' measured surface tensions), and were 0.76 J/m² too high on average, most of all on nitrides, SiC and diamond, and their differences were worse than predicting none (1.04 against 0.54 J/m²). The dipole is unchecked. Where two metals' barriers were calculated to differ by 0.65 eV or more, the measured difference was typically a third of that, so a ranking of metals is the calculation's, and may not hold in real contacts. The 25 electron barriers that were calculated at 0.6 eV or less, with 1.5 eV or more for holes, were 0.5 eV too low on average. About a fifth of the library was added after this comparison: most of its magnets, ordered alloys and semimetals, every crystal of over 24 atoms, and those with Pr, Nd or a noble gas. Eleven electron barriers with those metals, seven of them Cr's, were then 0.77 eV off, or 0.43 without Cr on BN, which was 2.2 eV too low. Three more were stopped unfinished.", "properties": {"electron barrier": {"bar": "missed, with an error in a change of substrate of 0.63 eV, against a bar of 0.40 and 1.31 for predicting no change", "least_change_taken_as_resolved": "0.65 eV"}, "hole barrier": {"bar": "missed, with an error in a change of substrate of 0.80 eV, against a bar of 0.40 and 1.71 for predicting no change", "least_change_taken_as_resolved": "0.8 eV"}}, "failed": {"a barrier's change between two metals on one substrate": "an error of 0.44 eV, against a bar of 0.40 and 0.38 for predicting no change", "work of separation": "an error in a change of 1.04 J/m², against a bar of 0.45 and 0.54 for predicting no change"}}, "known_limit": "Against measurements of liquid metals on crystals with a gap, this method's works of separation did worse than predicting no change. They are those of ideal, clean faces, and can be many times the measured ones, above all on diamond, SiC and nitrides.", "warnings": ["Nothing tests how far the two crystals would react in time, or whether this interface could be grown. Other faces, endings or oxygen contents can give very different values."], "caution": "Some of these results are doubtful; see the notes after them.", "substrate": {"formula": "SrMg2Bi2", "space_group": "P-3m1", "lattice_lengths_A": [4.796, 4.796, 7.939], "face": "(0001)", "cells_in_the_ending": 1, "outer_planes_before_relaxing": "Mg, Bi at 1.0 Å, Sr at 3.0 Å", "on_the_relaxed_bare_face": "each element's outermost atom lies at a depth of 0.0 Å for Mg, 0.6 Å for Bi and 2.7 Å for Sr", "hse06_gap_eV": 0.48, "r2scan_rvv10_gap_without_spin_orbit_coupling_eV": 1.14, "spin_orbit_coupling_included": true, "bare_ionisation_energy_eV": 3.39, "bare_electron_affinity_eV": 2.91}, "film": {"formula": "TiSi2", "space_group": "Fddd", "lattice_lengths_A": [4.777, 8.226, 8.508], "face": "(001)", "cells_in_the_ending": 1, "outer_planes_before_relaxing": "TiSi₂, TiSi₂ at 2.1 Å", "on_the_relaxed_bare_face": "each element's outermost atom lies at a depth of 0.0 Å for Si and 0.0 Å for Ti", "note": "The lattice lengths are the unstrained crystal's, and the bare levels the strained film's.", "bare_work_function_eV": 3.62}, "fit": "1 cell of TiSi₂(001) on 1 of SrMg₂Bi₂(0001), with [1-10] along [11-20], in 19.9 Å² and 33 atoms; the film is strained by +1.0% and +0.4% in the plane and +0.1% along its normal", "values": {"electron_barrier_eV": 0.45, "hole_barrier_eV": 0.03, "work_of_separation_J_per_m2": 1.39, "shortest_distance_across_A": 2.59, "interface_dipole_eV": 0.26}, "standard_errors": {}, "definitions": {"electron_barrier_eV": "The substrate's conduction edge less the Fermi level.", "hole_barrier_eV": "The Fermi level less the substrate's valence edge.", "work_of_separation_J_per_m2": "The energy to part the interface into two relaxed slabs, with the film still strained.", "shortest_distance_across_A": "The shortest distance between an atom of the substrate and one of the film.", "interface_dipole_eV": "How far joining raises the film's levels against the substrate's, from where a common vacuum level puts them."}, "search": ["the learned potential PET-MAD, with D3's dispersion, relaxed 32 placings, and has a work of separation of 1.68 J/m² for this one", "SrMg₂Bi₂ ends, before relaxing and in one cell of its face, in Mg, Bi at 1.0 Å, Sr at 3.0 Å", "TiSi₂ ends, before relaxing and in one cell of its face, in TiSi₂, TiSi₂ at 2.1 Å"], "other_endings": [], "bonding": "shortest distance across 2.59 Å (Si–Mg, the film's atom first); contacts within 1.17 times their covalent radii and 0.7 Å of both atoms' shortest: Si–Mg 5.0 per nm² at 2.59 Å, Ti–Bi 5.0 per nm² at 3.13 Å", "structure": {"cell_A": [[4.796, 0.0, 0.0], [-2.398, 4.153, 0.0], [0.0, 0.0, 48.0]], "symbols": "Mg Bi Sr Bi Mg Mg Bi Sr Bi Mg Mg Bi Sr Bi Mg Ti Si Si Ti Si Si Ti Si Si Ti Si Si Ti Si Si Ti Si Si", "substrate_atoms": 15, "positions_from_the_learned_potential_A": [[2.4, 1.39, 6.86], [-0.0, 2.77, 7.44], [0.0, 0.0, 9.56], [2.4, 1.38, 11.59], [-0.0, 2.77, 12.56], [2.4, 1.38, 14.55], [-0.0, 2.77, 15.51], [0.0, 0.0, 17.52], [2.4, 1.38, 19.53], [-0.0, 2.77, 20.49], [2.4, 1.38, 22.48], [-0.0, 2.77, 23.45], [2.4, 4.14, 25.47], [2.4, 1.36, 27.52], [-0.0, 2.66, 28.29], [3.52, 0.13, 41.14], [-1.16, 2.95, 41.12], [1.01, 1.46, 41.12], [2.32, 2.2, 39.05], [-0.09, 3.61, 39.02], [-0.06, 0.79, 39.02], [-0.07, 2.2, 36.92], [2.36, 0.81, 36.92], [2.29, 3.59, 36.92], [1.12, 0.13, 34.82], [3.48, 1.53, 34.83], [1.16, 2.87, 34.82], [3.52, 0.14, 32.73], [-1.28, 2.86, 32.71], [1.1, 1.54, 32.69], [2.33, 2.2, 30.52], [-0.15, 3.61, 30.7], [0.01, 0.78, 30.62]], "relaxed_positions_A": [[2.4, 1.39, 6.86], [-0.0, 2.77, 7.44], [0.0, 0.0, 9.56], [2.4, 1.38, 11.59], [0.0, 2.77, 12.56], [2.4, 1.38, 14.55], [0.0, 2.77, 15.51], [0.0, 0.0, 17.52], [2.4, 1.38, 19.53], [0.0, 2.77, 20.49], [2.4, 1.38, 22.48], [0.0, 2.77, 23.45], [2.41, 4.19, 25.44], [2.41, 1.45, 27.48], [0.01, 2.76, 28.25], [3.51, 0.06, 41.21], [-1.18, 2.88, 41.2], [0.99, 1.39, 41.2], [2.31, 2.14, 39.13], [-0.1, 3.55, 39.1], [-0.08, 0.73, 39.1], [-0.09, 2.14, 37.0], [2.34, 0.74, 37.0], [2.27, 3.53, 37.0], [1.11, 0.06, 34.88], [3.46, 1.45, 34.89], [1.15, 2.81, 34.88], [3.51, 0.06, 32.76], [-1.29, 2.78, 32.76], [1.06, 1.47, 32.74], [2.3, 2.13, 30.53], [-0.19, 3.52, 30.73], [0.02, 0.71, 30.65]], "largest_force_eV_per_A": 0.026}, "notes_on_the_results": {"warnings": ["The comparison with measurements had no search of the whole zone, and took every spin–orbit shift from r²SCAN, so it doesn't test how the edges of SrMg₂Bi₂ are found here."]}, "run_times": ["structure search with the learned potential PET-MAD and D3 (33 atoms): 71 s on 16 vCPUs (AMD EPYC).", "r²SCAN+rVV10 potentials and edges of a bulk crystal in our DFT code (5 atoms): 5 s on 16 vCPUs (AMD EPYC).", "HSE06 band edges of a bulk crystal in our DFT code (5 atoms): 10 s on 16 vCPUs (AMD EPYC).", "r²SCAN+rVV10 relaxation of a slab in our DFT code, 3 runs (15 to 33 atoms): 20 to 106 s each on 16 vCPUs (AMD EPYC, Intel Xeon).", "r²SCAN+rVV10 single point of a slab in our DFT code, 3 runs (15 to 33 atoms): 15 to 107 s each on 16 vCPUs (AMD EPYC, Intel Xeon).", "HSE06 band edges of SrMg₂Bi₂, at listed points and over the zone, in our DFT code (5 atoms): 22 s on 16 vCPUs (Intel Xeon).", "HSE06 band edges of SrMg₂Bi₂ over the zone, without and with spin–orbit coupling, each started from r²SCAN, in our DFT code (5 atoms): 219 s on 16 vCPUs (Intel Xeon)."]}